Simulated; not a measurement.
{"material": "Cmc2₁ WP₂(010) on R-3m CsICl₂(10-11)", "family": "metals on semiconductors and insulators", "design": {"substrate": "CsICl2", "film": "WP2", "fit": 1}, "method": "One abrupt interface between two stoichiometric slabs in vacuum, at 0 K, with the film strained to the substrate. Indices are on the axes of each space group's standard setting. Each crystal was relaxed beforehand in r²SCAN+rVV10 in VASP. The learned potential PET-MAD ranked its faces and endings, and with D3 chose the arrangement, and but for magnetic metals and some other magnets set the film's thinning and inner displacements and each slab's far face, which DFT holds as they are. r²SCAN+rVV10 in our DFT code (PAW, 480 eV, dipole correction) relaxed up to 6 Å on each side of the interface, and the same atoms of each slab alone, for up to three pairs of endings. The values are those of the pair with the highest work of separation less the cost of its two cuts, which is the potential's less what the bare slabs gain in DFT. Band edges are those of the unstrained bulk crystals in HSE06, plus any spin–orbit shift from r²SCAN in VASP, lined up by the atoms' potentials in each slab's middle, and followed to the interface along any field there.", "check_against_measurements": {"summary": "The barriers were compared with published measurements on 249 pairs, whatever face was measured and with a pair's two barriers related by its measured gap, and were 0.45 eV off for electrons and 0.53 for holes (root mean square), with the largest misses on wide gaps. Their differences between two substrates under one metal beat predicting none, though for electrons only narrowly without the gaps of over 5 eV, but those between two metals on one substrate didn't: they were 0.44 eV off against 0.38, though 70% of those measured at 0.2 eV or more had the right sign. The works were compared with those of 62 pairs, mostly from liquid drops on ceramics or glass and then raised by 28% (the median by which the solid metals' calculated surface energies exceed their liquids' measured surface tensions), and were 0.76 J/m² too high on average, most of all on nitrides, SiC and diamond, and their differences were worse than predicting none (1.04 against 0.54 J/m²). The dipole is unchecked. Where two metals' barriers were calculated to differ by 0.65 eV or more, the measured difference was typically a third of that, so a ranking of metals is the calculation's, and may not hold in real contacts. The 25 electron barriers that were calculated at 0.6 eV or less, with 1.5 eV or more for holes, were 0.5 eV too low on average. About a fifth of the library was added after this comparison: most of its magnets, ordered alloys and semimetals, every crystal of over 24 atoms, and those with Pr, Nd or a noble gas. Eleven electron barriers with those metals, seven of them Cr's, were then 0.77 eV off, or 0.43 without Cr on BN, which was 2.2 eV too low. Three more were stopped unfinished.", "properties": {"electron barrier": {"bar": "missed, with an error in a change of substrate of 0.63 eV, against a bar of 0.40 and 1.31 for predicting no change", "least_change_taken_as_resolved": "0.65 eV"}, "hole barrier": {"bar": "missed, with an error in a change of substrate of 0.80 eV, against a bar of 0.40 and 1.71 for predicting no change", "least_change_taken_as_resolved": "0.8 eV"}}, "failed": {"a barrier's change between two metals on one substrate": "an error of 0.44 eV, against a bar of 0.40 and 0.38 for predicting no change", "work of separation": "an error in a change of 1.04 J/m², against a bar of 0.45 and 0.54 for predicting no change"}}, "known_limit": "Against measurements of liquid metals on crystals with a gap, this method's works of separation did worse than predicting no change. They are those of ideal, clean faces, and can be many times the measured ones, above all on diamond, SiC and nitrides.", "warnings": ["Nothing tests how far the two crystals would react in time, or whether this interface could be grown. Other faces, endings or oxygen contents can give very different values."], "caution": "Some of these results are doubtful; see the notes after them.", "substrate": {"formula": "CsICl2", "space_group": "R-3m", "lattice_lengths_A": [6.236, 6.236, 12.248], "face": "(10-11)", "cells_in_the_ending": 2, "outer_planes_before_relaxing": "Cl, I at 1.0 Å, Cl at 2.1 Å", "on_the_relaxed_bare_face": "each element's outermost atom lies at a depth of 0.0 Å for Cl, 0.7 Å for I and 3.1 Å for Cs", "hse06_gap_eV": 3.21, "r2scan_rvv10_gap_without_spin_orbit_coupling_eV": 2.47, "spin_orbit_coupling_included": true, "bare_ionisation_energy_eV": 7.75, "bare_electron_affinity_eV": 4.54}, "film": {"formula": "WP2", "space_group": "Cmc2_1", "lattice_lengths_A": [3.172, 11.144, 4.972], "face": "(010)", "cells_in_the_ending": 1, "outer_planes_before_relaxing": "P, WP at 1.3 Å", "on_the_relaxed_bare_face": "each element's outermost atom lies at a depth of 0.0 Å for P and 1.4 Å for W", "note": "The lattice lengths are the unstrained crystal's, and the bare levels the strained film's.", "bare_work_function_eV": 5.04}, "fit": "7 cells of WP₂(010) on 4 of CsICl₂(10-11), with [10-2] along [2-31-1], in 111.3 Å² and 190 atoms; the film is strained by +1.6% and −0.7% in the plane and −0.1% along its normal", "values": {"electron_barrier_eV": 0.44, "hole_barrier_eV": 2.77, "work_of_separation_J_per_m2": 0.96, "shortest_distance_across_A": 2.47, "interface_dipole_eV": 0.05}, "standard_errors": {}, "definitions": {"electron_barrier_eV": "The substrate's conduction edge less the Fermi level.", "hole_barrier_eV": "The Fermi level less the substrate's valence edge.", "work_of_separation_J_per_m2": "The energy to part the interface into two relaxed slabs, with the film still strained.", "shortest_distance_across_A": "The shortest distance between an atom of the substrate and one of the film.", "interface_dipole_eV": "How far joining raises the film's levels against the substrate's, from where a common vacuum level puts them."}, "search": ["the learned potential PET-MAD, with D3's dispersion, relaxed 32 placings of 2 pairs of endings, and has a work of separation of 0.80 J/m² for this one", "CsICl₂(10-11) is made neutral by a partly filled outer plane, and ends, before relaxing and in 2 cells of its face, in Cl, I at 1.0 Å, Cl at 2.1 Å", "WP₂ ends, before relaxing and in one cell of its face, in P, WP at 1.3 Å"], "other_endings": ["in the same DFT with CsICl₂ ending in I, Cl₂ at 1.0 Å, Cs₂ at 2.5 Å, which ranks 0.08 J/m² behind: electron barrier 0.78 eV, hole barrier 2.43 eV, dipole −0.29 eV and work of separation 0.86 J/m², with a bare ionisation energy of 7.76 eV for CsICl₂ and P–Cl nearest across (its joined cell's furthest atom, of Cl, moved 3.02 Å; less sure, for a rearranged joined cell, a rearranged bare slab and the start of a reaction or of mixing)"], "bonding": "shortest distance across 2.47 Å (W–Cl, the film's atom first); contacts within 1.17 times their covalent radii and 0.7 Å of both atoms' shortest: W–Cl 3.6 per nm² at 2.47–2.60 Å, P–I 0.9 per nm² at 2.55 Å, W–I 0.9 per nm² at 2.79 Å, P–Cs 2.7 per nm² at 3.53–3.64 Å", "structure": {"cell_A": [[-9.016, 5.112, 0.0], [-3.743, -10.224, 0.0], [0.0, 0.0, 51.2]], "symbols": "Cl I Cl Cs Cs Cl Cl I I Cl Cl Cs Cs Cl Cl I I Cl Cl Cs Cs Cl Cl I I Cl Cl Cs Cs Cl I Cl Cl I Cl Cs Cs Cl Cl I I Cl Cl Cs Cs Cl Cl I I Cl Cl Cs Cs Cl Cl I I Cl Cl Cs Cs Cl I Cl P W P P W P P W P P W P P W P P W P P W P P W P P W P P W P P W P P W P P W P P W P P W P P W P P W P P W P P W P P W P P W P P W P P W P P W P P W P P W P P W P P W P P W P P W P P W P P W P P W P P W P P W P P W P P W P P W P P W P P W P P W P P W P", "substrate_atoms": 64, "positions_from_the_learned_potential_A": [[-5.55, 2.71, 6.8], [-7.76, 1.78, 7.49], [-10.01, 0.76, 8.43], [-7.29, -1.14, 9.96], [-1.48, -1.25, 9.91], [-7.93, 2.07, 11.46], [-4.47, -3.16, 11.06], [-9.87, 0.73, 12.45], [-4.45, 0.65, 12.27], [-0.89, -0.62, 13.44], [-6.34, -0.62, 13.44], [-7.14, 2.62, 14.88], [-3.57, -2.5, 14.88], [-9.82, 0.74, 16.32], [-4.38, 0.74, 16.32], [-0.85, -0.59, 17.35], [-6.29, -0.59, 17.35], [-2.76, -1.93, 18.38], [-6.34, 3.18, 18.38], [-9.02, 1.31, 19.82], [-3.57, 1.31, 19.82], [-0.81, -0.56, 21.26], [-6.25, -0.56, 21.26], [-2.57, -1.86, 22.66], [-5.87, 3.19, 22.77], [-4.26, -3.03, 24.16], [-7.4, 1.99, 24.49], [-10.15, 0.07, 25.22], [-4.74, 0.26, 26.05], [-9.77, -3.58, 27.49], [-8.79, 4.22, 27.55], [-2.36, -3.07, 27.7], [-7.42, -2.4, 6.8], [-9.63, -3.33, 7.49], [-11.88, -4.35, 8.43], [-9.16, -6.25, 9.96], [-3.36, -6.37, 9.91], [-9.8, -3.05, 11.46], [-6.34, -8.27, 11.06], [-11.74, -4.38, 12.45], [-6.32, -4.46, 12.27], [-2.76, -5.74, 13.44], [-8.21, -5.74, 13.44], [-9.02, -2.5, 14.88], [-5.44, -7.61, 14.88], [-11.69, -4.37, 16.32], [-6.25, -4.37, 16.32], [-2.72, -5.71, 17.35], [-8.17, -5.71, 17.35], [-4.64, -7.04, 18.38], [-8.21, -1.93, 18.38], [-10.89, -3.8, 19.82], [-5.44, -3.8, 19.82], [-2.68, -5.68, 21.26], [-8.12, -5.68, 21.26], [-4.49, -6.92, 22.54], [-8.01, -1.83, 22.54], [-6.26, -8.25, 23.8], [-9.83, -3.07, 23.82], [-12.39, -5.11, 24.24], [-7.18, -4.77, 25.19], [-7.66, -1.21, 27.58], [-3.93, -7.31, 26.44], [-7.02, -7.32, 27.65], [-5.41, -6.35, 44.4], [-3.37, -6.19, 43.0], [-3.25, -8.71, 43.04], [-4.94, -6.85, 41.27], [-7.38, -6.57, 41.11], [-3.86, -8.06, 39.88], [-6.71, -7.3, 38.79], [-4.55, -7.31, 37.58], [-4.46, -9.8, 37.32], [-6.13, -7.98, 35.78], [-6.22, -5.49, 35.52], [-5.05, -9.13, 34.32], [-5.54, -6.24, 33.23], [-3.37, -6.21, 32.0], [-3.25, -8.69, 31.76], [-4.98, -6.78, 30.14], [-7.44, -6.57, 30.01], [-3.8, -8.04, 28.84], [-4.02, 1.68, 44.4], [-5.73, -8.38, 43.0], [-1.87, -0.67, 43.04], [-3.56, 1.18, 41.27], [-6.0, 1.46, 41.11], [-2.47, -0.03, 39.88], [-5.33, 0.73, 38.79], [-3.16, 0.72, 37.58], [-3.08, -1.77, 37.32], [-4.74, 0.06, 35.78], [-4.83, 2.55, 35.52], [-3.67, -1.1, 34.32], [-4.13, 1.81, 33.23], [-5.71, -8.39, 31.99], [-1.88, -0.66, 31.75], [-3.6, 1.14, 30.16], [-6.06, 1.5, 30.13], [-2.53, -0.06, 28.72], [-11.1, -4.89, 44.4], [-9.06, -4.73, 43.0], [-8.94, -7.25, 43.04], [-10.63, -5.39, 41.27], [-0.31, 0.0, 41.11], [-9.54, -6.6, 39.88], [-8.66, 4.38, 38.79], [-10.24, -5.85, 37.58], [-6.41, 1.88, 37.32], [-8.07, 3.71, 35.78], [-11.9, -4.03, 35.52], [-7.0, 2.56, 34.32], [-11.22, -4.75, 33.21], [-9.05, -4.74, 31.99], [-8.97, -7.2, 31.83], [-10.61, -5.46, 30.15], [-0.33, -0.01, 29.94], [-9.55, -6.7, 28.75], [-6.38, -0.51, 44.4], [-4.34, -0.35, 43.0], [-4.22, -2.86, 43.04], [-5.91, -1.01, 41.27], [-8.36, -0.73, 41.11], [-4.83, -2.22, 39.88], [-7.68, -1.46, 38.79], [-5.52, -1.47, 37.58], [-5.43, -3.96, 37.32], [-7.1, -2.13, 35.78], [-7.19, 0.36, 35.52], [-6.02, -3.29, 34.32], [-6.51, -0.38, 33.24], [-4.34, -0.36, 32.02], [-4.21, -2.81, 31.82], [-5.9, -1.02, 30.16], [-8.36, -0.72, 29.99], [-4.85, -2.28, 28.73], [-9.71, 3.14, 44.4], [-7.67, 3.31, 43.0], [-7.55, 0.79, 43.04], [-9.24, 2.64, 41.27], [-2.67, -2.19, 41.11], [-8.16, 1.43, 39.88], [-2.0, -2.92, 38.79], [-8.85, 2.18, 37.58], [-8.76, -0.31, 37.32], [-1.41, -3.59, 35.78], [-1.5, -1.1, 35.52], [-9.35, 0.37, 34.32], [-0.84, -1.84, 33.22], [-7.69, 3.3, 32.03], [-7.62, 0.78, 31.82], [-9.22, 2.57, 30.18], [-2.71, -2.22, 29.99], [-8.06, 1.4, 28.74], [-8.74, -2.7, 44.4], [-6.7, -2.54, 43.0], [-6.58, -5.05, 43.04], [-8.27, -3.2, 41.27], [-10.71, -2.92, 41.11], [-7.19, -4.41, 39.88], [-10.04, -3.65, 38.79], [-7.88, -3.66, 37.58], [-7.79, -6.15, 37.32], [-9.46, -4.32, 35.78], [-9.55, -1.83, 35.52], [-8.38, -5.48, 34.32], [-8.86, -2.57, 33.22], [-6.69, -2.54, 32.03], [-6.64, -5.03, 31.82], [-8.2, -3.24, 30.14], [-10.68, -2.95, 29.98], [-7.07, -4.44, 28.74], [-3.05, -4.16, 44.4], [-10.03, 1.11, 43.0], [-9.91, -1.4, 43.04], [-2.58, -4.66, 41.27], [-5.03, -4.38, 41.11], [-10.52, -0.76, 39.88], [-4.35, -5.11, 38.79], [-2.19, -5.12, 37.58], [-11.12, -2.5, 37.32], [-3.77, -5.79, 35.78], [-3.86, -3.29, 35.52], [-2.69, -6.94, 34.32], [-3.17, -4.05, 33.24], [-10.04, 1.08, 32.0], [-9.93, -1.42, 31.75], [-2.61, -4.73, 30.15], [-5.05, -4.31, 30.14], [-10.51, -0.81, 28.72]], "relaxed_positions_A": [[-5.55, 2.71, 6.8], [-7.76, 1.78, 7.49], [-10.01, 0.76, 8.43], [-7.29, -1.14, 9.96], [-1.48, -1.25, 9.91], [-7.93, 2.07, 11.46], [-4.47, -3.16, 11.06], [-9.87, 0.73, 12.45], [-4.45, 0.65, 12.27], [-0.89, -0.62, 13.44], [-6.34, -0.62, 13.44], [-7.14, 2.62, 14.88], [-3.57, -2.5, 14.88], [-9.82, 0.74, 16.32], [-4.38, 0.74, 16.32], [-0.85, -0.59, 17.35], [-6.29, -0.59, 17.35], [-2.76, -1.93, 18.38], [-6.34, 3.18, 18.38], [-9.02, 1.31, 19.82], [-3.57, 1.31, 19.82], [-0.81, -0.56, 21.26], [-6.25, -0.56, 21.26], [-2.6, -1.91, 22.64], [-6.04, 3.2, 22.66], [-4.28, -3.16, 24.04], [-7.63, 1.92, 24.17], [-10.16, 0.06, 25.32], [-4.87, 0.09, 25.87], [-10.0, -3.63, 27.71], [-8.7, 4.23, 27.38], [-2.29, -3.02, 27.65], [-7.42, -2.4, 6.8], [-9.63, -3.33, 7.49], [-11.88, -4.35, 8.43], [-9.16, -6.25, 9.96], [-3.36, -6.37, 9.91], [-9.8, -3.05, 11.46], [-6.34, -8.27, 11.06], [-11.74, -4.38, 12.45], [-6.32, -4.46, 12.27], [-2.76, -5.74, 13.44], [-8.21, -5.74, 13.44], [-9.02, -2.5, 14.88], [-5.44, -7.61, 14.88], [-11.69, -4.37, 16.32], [-6.25, -4.37, 16.32], [-2.72, -5.71, 17.35], [-8.17, -5.71, 17.35], [-4.64, -7.04, 18.38], [-8.21, -1.93, 18.38], [-10.89, -3.8, 19.82], [-5.44, -3.8, 19.82], [-2.68, -5.68, 21.26], [-8.12, -5.68, 21.26], [-4.59, -6.89, 22.45], [-8.04, -1.84, 22.5], [-6.45, -8.21, 23.58], [-9.88, -3.09, 23.73], [-12.53, -4.92, 24.18], [-7.27, -4.88, 25.24], [-7.68, -1.34, 27.56], [-3.94, -7.19, 26.49], [-7.01, -7.38, 27.65], [-5.44, -6.39, 44.43], [-3.41, -6.22, 43.02], [-3.29, -8.74, 43.06], [-4.97, -6.89, 41.3], [-7.42, -6.6, 41.14], [-3.89, -8.1, 39.9], [-6.75, -7.33, 38.81], [-4.58, -7.34, 37.61], [-4.49, -9.84, 37.35], [-6.16, -8.01, 35.8], [-6.25, -5.52, 35.54], [-5.09, -9.16, 34.34], [-5.57, -6.27, 33.25], [-3.39, -6.24, 32.03], [-3.28, -8.75, 31.74], [-5.0, -6.81, 30.22], [-7.46, -6.59, 30.03], [-3.85, -8.05, 28.89], [-4.06, 1.65, 44.43], [-5.76, -8.41, 43.02], [-1.9, -0.71, 43.06], [-3.59, 1.14, 41.3], [-6.03, 1.43, 41.14], [-2.51, -0.06, 39.9], [-5.36, 0.7, 38.81], [-3.2, 0.69, 37.61], [-3.11, -1.8, 37.35], [-4.77, 0.02, 35.8], [-4.86, 2.51, 35.54], [-3.7, -1.13, 34.34], [-4.17, 1.77, 33.26], [-5.75, -8.43, 32.0], [-1.91, -0.7, 31.76], [-3.62, 1.08, 30.19], [-6.08, 1.47, 30.08], [-2.59, -0.1, 28.7], [-11.13, -4.93, 44.43], [-9.09, -4.76, 43.02], [-8.97, -7.28, 43.06], [-10.66, -5.43, 41.3], [-0.35, -0.03, 41.14], [-9.58, -6.64, 39.9], [-8.69, 4.35, 38.81], [-10.27, -5.88, 37.61], [-6.44, 1.85, 37.35], [-8.1, 3.67, 35.8], [-11.94, -4.06, 35.54], [-7.03, 2.52, 34.34], [-11.27, -4.8, 33.24], [-9.07, -4.79, 32.02], [-8.98, -7.28, 31.82], [-10.65, -5.5, 30.21], [-0.39, -0.03, 29.94], [-9.59, -6.7, 28.77], [-6.41, -0.54, 44.43], [-4.38, -0.38, 43.02], [-4.26, -2.9, 43.06], [-5.95, -1.05, 41.3], [-8.39, -0.76, 41.14], [-4.86, -2.25, 39.9], [-7.72, -1.49, 38.81], [-5.55, -1.5, 37.61], [-5.47, -3.99, 37.35], [-7.13, -2.17, 35.8], [-7.22, 0.32, 35.54], [-6.06, -3.32, 34.34], [-6.54, -0.42, 33.26], [-4.37, -0.4, 32.05], [-4.24, -2.88, 31.83], [-5.91, -1.06, 30.21], [-8.39, -0.76, 30.0], [-4.87, -2.26, 28.73], [-9.74, 3.11, 44.43], [-7.71, 3.27, 43.02], [-7.59, 0.75, 43.06], [-9.28, 2.6, 41.3], [-2.7, -2.22, 41.14], [-8.19, 1.4, 39.9], [-2.03, -2.95, 38.81], [-8.88, 2.15, 37.61], [-8.8, -0.34, 37.35], [-1.44, -3.63, 35.8], [-1.53, -1.14, 35.54], [-9.39, 0.33, 34.34], [-0.87, -1.87, 33.24], [-7.71, 3.24, 32.04], [-7.62, 0.73, 31.81], [-9.25, 2.54, 30.21], [-2.73, -2.24, 30.01], [-8.14, 1.38, 28.75], [-8.77, -2.74, 44.43], [-6.73, -2.57, 43.02], [-6.62, -5.09, 43.06], [-8.3, -3.24, 41.3], [-10.75, -2.95, 41.14], [-7.22, -4.44, 39.9], [-10.07, -3.68, 38.81], [-7.91, -3.69, 37.61], [-7.82, -6.19, 37.35], [-9.49, -4.36, 35.8], [-9.58, -1.87, 35.54], [-8.41, -5.51, 34.34], [-8.9, -2.61, 33.25], [-6.71, -2.59, 32.05], [-6.64, -5.09, 31.82], [-8.21, -3.26, 30.21], [-10.71, -2.96, 29.98], [-7.16, -4.46, 28.75], [-3.09, -4.2, 44.43], [-10.06, 1.08, 43.02], [-9.94, -1.44, 43.06], [-2.62, -4.7, 41.3], [-5.06, -4.41, 41.14], [-10.55, -0.79, 39.9], [-4.39, -5.14, 38.81], [-2.23, -5.15, 37.61], [-11.15, -2.53, 37.35], [-3.8, -5.82, 35.8], [-3.89, -3.33, 35.54], [-2.73, -6.97, 34.34], [-3.21, -4.08, 33.26], [-10.06, 1.05, 32.03], [-9.95, -1.45, 31.77], [-2.62, -4.74, 30.2], [-5.11, -4.34, 30.07], [-10.55, -0.79, 28.74]], "largest_force_eV_per_A": 0.065}, "notes_on_the_results": {"warnings": ["CsICl₂'s bare levels, and so the dipole, are those of its partly filled plane, and may be far from a real surface's. So may the line-up, where the crystals hardly bond.", "The joined cell has rearranged, moving an atom of Cl in CsICl₂ by 4.7 Å, and another search could end elsewhere.", "The crystals have begun to react or mix, and the values include that. These atoms have lost at least half of their shortest bonds to their own crystal, and are bonded to the other: 3 Cl of CsICl₂ (from I to W), 1 I of CsICl₂ (from Cl to W) and 1 I of CsICl₂ (from Cl to P).", "In the joined cell, through much of the slab of CsICl₂, some distances between neighbours have changed by about 0.4 Å beyond any strain, so it may no longer have the structure that is named."]}, "run_times": ["structure search with the learned potential PET-MAD and D3 (190 atoms): 420 s on 16 vCPUs (AMD EPYC).", "r²SCAN+rVV10 potentials and edges of a bulk crystal in our DFT code (4 atoms): 6 s on 16 vCPUs (Intel Xeon).", "HSE06 band edges of a bulk crystal in our DFT code (4 atoms): 6 s on 16 vCPUs (AMD EPYC).", "r²SCAN+rVV10 relaxation of a slab in our DFT code, 5 runs (64 to 190 atoms): 101 to 1,344 s each on 16 vCPUs (Intel Xeon).", "r²SCAN+rVV10 single point of a slab in our DFT code, 2 runs (190 atoms): 570 to 592 s each on 60 vCPUs (Intel Xeon).", "r²SCAN+rVV10 single point of a slab in our DFT code, 3 runs (64 to 126 atoms): 159 to 297 s each on 16 vCPUs (Intel Xeon)."]}